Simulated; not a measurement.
{"material": "P6₃/mmc V₂AlC(0001) on Pnma SnSe(100)", "family": "metals on semiconductors and insulators", "design": {"substrate": "SnSe", "film": "V2AlC", "fit": 1}, "method": "One abrupt interface between two stoichiometric slabs in vacuum, at 0 K, with the film strained to the substrate. Indices are on the axes of each space group's standard setting. Each crystal was relaxed beforehand in r²SCAN+rVV10 in VASP. The learned potential PET-MAD ranked its faces and endings, and with D3 chose the arrangement, and but for magnetic metals and some other magnets set the film's thinning and inner displacements and each slab's far face, which DFT holds as they are. r²SCAN+rVV10 in our DFT code (PAW, 480 eV, dipole correction) relaxed up to 6 Å on each side of the interface, and the same atoms of each slab alone, for up to three pairs of endings. The values are those of the pair with the highest work of separation less the cost of its two cuts, which is the potential's less what the bare slabs gain in DFT. Band edges are those of the unstrained bulk crystals in HSE06, plus any spin–orbit shift from r²SCAN in VASP, lined up by the atoms' potentials in each slab's middle, and followed to the interface along any field there.", "check_against_measurements": {"summary": "The barriers were compared with published measurements on 249 pairs, whatever face was measured and with a pair's two barriers related by its measured gap, and were 0.45 eV off for electrons and 0.53 for holes (root mean square), with the largest misses on wide gaps. Their differences between two substrates under one metal beat predicting none, though for electrons only narrowly without the gaps of over 5 eV, but those between two metals on one substrate didn't: they were 0.44 eV off against 0.38, though 70% of those measured at 0.2 eV or more had the right sign. The works were compared with those of 62 pairs, mostly from liquid drops on ceramics or glass and then raised by 28% (the median by which the solid metals' calculated surface energies exceed their liquids' measured surface tensions), and were 0.76 J/m² too high on average, most of all on nitrides, SiC and diamond, and their differences were worse than predicting none (1.04 against 0.54 J/m²). The dipole is unchecked. Where two metals' barriers were calculated to differ by 0.65 eV or more, the measured difference was typically a third of that, so a ranking of metals is the calculation's, and may not hold in real contacts. The 25 electron barriers that were calculated at 0.6 eV or less, with 1.5 eV or more for holes, were 0.5 eV too low on average. About a fifth of the library was added after this comparison: most of its magnets, ordered alloys and semimetals, every crystal of over 24 atoms, and those with Pr, Nd or a noble gas. Eleven electron barriers with those metals, seven of them Cr's, were then 0.77 eV off, or 0.43 without Cr on BN, which was 2.2 eV too low. Three more were stopped unfinished.", "properties": {"electron barrier": {"bar": "missed, with an error in a change of substrate of 0.63 eV, against a bar of 0.40 and 1.31 for predicting no change", "least_change_taken_as_resolved": "0.65 eV"}, "hole barrier": {"bar": "missed, with an error in a change of substrate of 0.80 eV, against a bar of 0.40 and 1.71 for predicting no change", "least_change_taken_as_resolved": "0.8 eV"}}, "failed": {"a barrier's change between two metals on one substrate": "an error of 0.44 eV, against a bar of 0.40 and 0.38 for predicting no change", "work of separation": "an error in a change of 1.04 J/m², against a bar of 0.45 and 0.54 for predicting no change"}}, "known_limit": "Against measurements of liquid metals on crystals with a gap, this method's works of separation did worse than predicting no change. They are those of ideal, clean faces, and can be many times the measured ones, above all on diamond, SiC and nitrides.", "warnings": ["Nothing tests how far the two crystals would react in time, or whether this interface could be grown. Other faces, endings or oxygen contents can give very different values."], "caution": "Some of these results are doubtful; see the notes after them.", "substrate": {"formula": "SnSe", "space_group": "Pnma", "lattice_lengths_A": [11.486, 4.112, 4.608], "face": "(100)", "cells_in_the_ending": 1, "outer_planes_before_relaxing": "Sn, Se at 0.3 Å, Se at 2.7 Å", "on_the_relaxed_bare_face": "each element's outermost atom lies at a depth of 0.0 Å for Sn and 0.3 Å for Se", "hse06_gap_eV": 0.98, "r2scan_rvv10_gap_without_spin_orbit_coupling_eV": 0.84, "spin_orbit_coupling_included": true, "bare_ionisation_energy_eV": 4.73, "bare_electron_affinity_eV": 3.74}, "film": {"formula": "V2AlC", "space_group": "P6_3/mmc", "lattice_lengths_A": [2.88, 2.88, 13.097], "face": "(0001)", "cells_in_the_ending": 1, "outer_planes_before_relaxing": "V, C at 1.1 Å, V at 2.3 Å", "on_the_relaxed_bare_face": "each element's outermost atom lies at a depth of 0.0 Å for V, 1.1 Å for C and 4.4 Å for Al", "note": "The lattice lengths are the unstrained crystal's, and the bare levels the strained film's.", "bare_work_function_eV": 4.92}, "fit": "16 cells of V₂AlC(0001) on 6 of SnSe(100), with [10-10] along [012], in 113.7 Å² and 224 atoms; the film is strained by +1.2% and −2.2% in the plane and +0.3% along its normal", "values": {"electron_barrier_eV": 0.79, "hole_barrier_eV": 0.19, "work_of_separation_J_per_m2": 2.85, "shortest_distance_across_A": 2.4, "interface_dipole_eV": 0.38}, "standard_errors": {"electron_barrier_eV": 0.2, "hole_barrier_eV": 0.2, "interface_dipole_eV": 0.2}, "definitions": {"electron_barrier_eV": "The substrate's conduction edge less the Fermi level.", "hole_barrier_eV": "The Fermi level less the substrate's valence edge.", "work_of_separation_J_per_m2": "The energy to part the interface into two relaxed slabs, with the film still strained.", "shortest_distance_across_A": "The shortest distance between an atom of the substrate and one of the film.", "interface_dipole_eV": "How far joining raises the film's levels against the substrate's, from where a common vacuum level puts them.", "standard_errors": "Rough allowances for tied endings, a field in a slab, charge in r²SCAN's bands or a semimetal's gap on the k-mesh. They aren't statistical, and leave out the method's own error."}, "search": ["the learned potential PET-MAD, with D3's dispersion, relaxed 32 placings of 2 pairs of endings, and has a work of separation of 3.23 J/m² for this one", "SnSe ends, before relaxing and in one cell of its face, in Sn, Se at 0.3 Å, Se at 2.7 Å", "V₂AlC ends, before relaxing and in one cell of its face, in V, C at 1.1 Å, V at 2.3 Å"], "other_endings": [], "bonding": "shortest distance across 2.40 Å (V–Se, the film's atom first); contacts within 1.17 times their covalent radii and 0.7 Å of both atoms' shortest: V–Se 15.8 per nm² at 2.40–2.67 Å, V–Sn 15.0 per nm² at 2.69–3.09 Å", "structure": {"cell_A": [[4.112, 9.216, 0.0], [-12.337, 0.0, 0.0], [0.0, 0.0, 48.0]], "symbols": "Sn Se Se Sn Sn Se Se Sn Sn Se Se Sn Sn Se Se Sn Sn Se Se Sn Sn Se Se Sn Sn Se Se Sn Sn Se Se Sn Sn Se Se Sn Sn Se Se Sn Sn Se Se Sn Sn Se Se Sn Sn Se Se Sn Sn Se Se Sn Sn Se Se Sn Sn Se Se Sn Sn Se Se Sn Sn Se Se Sn Sn Se Se Sn Sn Se Se Sn Sn Se Se Sn Sn Se Se Sn Sn Se Se Sn Sn Se Se Sn Al V C V Al V C V Al V C V Al V C V Al V C V Al V C V Al V C V Al V C V Al V C V Al V C V Al V C V Al V C V Al V C V Al V C V Al V C V Al V C V Al V C V Al V C V Al V C V Al V C V Al V C V Al V C V Al V C V Al V C V Al V C V Al V C V Al V C V Al V C V Al V C V Al V C V Al V C V Al V C V", "substrate_atoms": 96, "positions_from_the_learned_potential_A": [[-5.16, 4.13, 7.13], [-7.21, 2.27, 7.43], [-5.16, 4.58, 9.83], [-7.21, 1.81, 10.13], [-5.14, 2.87, 12.89], [-7.2, 0.09, 13.23], [-5.14, 2.39, 15.62], [-7.2, 0.56, 15.95], [-5.14, 4.04, 18.64], [-7.2, 2.22, 18.97], [-5.14, 4.52, 21.36], [-7.2, 1.74, 21.7], [-5.23, 3.32, 24.34], [-7.12, 0.28, 24.7], [-8.95, 4.99, 27.89], [-8.84, 2.09, 27.35], [-5.16, 8.73, 7.13], [-7.21, 6.88, 7.43], [-5.16, 9.18, 9.83], [-7.21, 6.42, 10.13], [-5.14, 7.48, 12.89], [-7.2, 4.7, 13.23], [-5.14, 7.0, 15.62], [-7.2, 5.17, 15.95], [-5.14, 8.65, 18.64], [-7.2, 6.82, 18.97], [-5.14, 9.13, 21.36], [-7.2, 6.35, 21.7], [-5.11, 7.89, 24.08], [-7.36, 5.01, 24.53], [0.57, 1.47, 27.93], [2.79, 8.04, 27.51], [-1.04, 4.13, 7.13], [-3.1, 2.27, 7.43], [-1.05, 4.58, 9.83], [-3.1, 1.81, 10.13], [-1.03, 2.87, 12.89], [-3.08, 0.09, 13.23], [-1.03, 2.39, 15.62], [-3.08, 0.56, 15.95], [-1.03, 4.04, 18.64], [-3.08, 2.22, 18.97], [-1.03, 4.52, 21.36], [-3.08, 1.74, 21.7], [-1.09, 3.26, 24.08], [-3.1, 0.45, 24.66], [-3.68, 5.36, 27.96], [-6.12, 3.49, 27.41], [-1.04, 8.73, 7.13], [-3.1, 6.88, 7.43], [-1.05, 9.18, 9.83], [-3.1, 6.42, 10.13], [-1.03, 7.48, 12.89], [-3.08, 4.7, 13.23], [-1.03, 7.0, 15.62], [-3.08, 5.17, 15.95], [-1.03, 8.65, 18.64], [-3.08, 6.82, 18.97], [-1.03, 9.13, 21.36], [-3.08, 6.35, 21.7], [-0.94, 7.81, 24.39], [-3.1, 4.99, 24.59], [-4.2, 8.51, 27.92], [-6.54, 6.85, 27.35], [-9.27, 4.13, 7.13], [1.01, 2.27, 7.43], [-9.27, 4.58, 9.83], [-11.33, 1.81, 10.13], [-9.25, 2.87, 12.89], [-11.31, 0.09, 13.23], [-9.25, 2.39, 15.62], [-11.31, 0.56, 15.95], [-9.25, 4.04, 18.64], [-11.31, 2.22, 18.97], [-9.25, 4.52, 21.36], [-11.31, 1.74, 21.7], [-9.3, 3.19, 24.08], [-11.23, 0.38, 24.67], [0.06, 4.68, 27.93], [-2.01, 2.7, 27.31], [3.07, 8.73, 7.13], [1.01, 6.88, 7.43], [3.07, 9.18, 9.83], [1.01, 6.42, 10.13], [3.08, 7.48, 12.89], [1.03, 4.7, 13.23], [3.08, 7.0, 15.62], [1.03, 5.17, 15.95], [3.08, 8.65, 18.64], [1.03, 6.82, 18.97], [3.08, 9.13, 21.36], [1.03, 6.35, 21.7], [3.1, 7.93, 24.53], [1.04, 4.84, 24.65], [-4.55, 1.11, 27.95], [-0.33, 7.43, 27.45], [-6.04, 0.89, 40.87], [-5.35, 2.42, 38.66], [-4.41, 1.07, 37.54], [-6.04, 0.88, 36.4], [-5.36, 2.4, 34.24], [-6.07, 0.88, 32.11], [-4.4, 1.08, 31.05], [-5.34, 2.38, 29.91], [-4.24, 8.38, 40.87], [-7.67, 0.69, 38.66], [-2.61, 8.56, 37.54], [-4.24, 8.37, 36.4], [-7.68, 0.68, 34.24], [-4.24, 8.36, 32.08], [-2.61, 8.58, 30.93], [-7.7, 0.71, 29.84], [-3.99, 5.5, 40.87], [-3.3, 7.03, 38.66], [-2.36, 5.68, 37.54], [-3.99, 5.49, 36.4], [-3.31, 7.01, 34.24], [-4.0, 5.51, 32.08], [-2.35, 5.68, 30.97], [-3.27, 7.04, 29.78], [-6.3, 3.77, 40.87], [-5.61, 5.3, 38.66], [-4.67, 3.95, 37.54], [-6.3, 3.76, 36.4], [-5.62, 5.28, 34.24], [-6.31, 3.8, 32.06], [-4.66, 3.95, 30.95], [-5.56, 5.26, 29.75], [-8.61, 2.04, 40.87], [-7.92, 3.57, 38.66], [-6.98, 2.23, 37.54], [-8.61, 2.03, 36.4], [-7.93, 3.56, 34.24], [-8.61, 2.06, 32.08], [-6.98, 2.24, 30.95], [-7.93, 3.57, 29.77], [-10.92, 0.31, 40.87], [-10.24, 1.85, 38.66], [-9.3, 0.5, 37.54], [-10.92, 0.3, 36.4], [-10.25, 1.83, 34.24], [-10.91, 0.29, 32.09], [-9.29, 0.51, 30.94], [-10.28, 1.86, 29.88], [3.21, 7.8, 40.87], [-0.21, 0.12, 38.66], [-7.5, 7.99, 37.54], [3.21, 7.79, 36.4], [-0.22, 0.1, 34.24], [3.23, 7.78, 32.07], [-7.49, 7.99, 30.92], [-0.21, 0.14, 29.83], [-6.56, 6.65, 40.87], [-5.87, 8.18, 38.66], [-4.93, 6.83, 37.54], [-6.56, 6.64, 36.4], [-5.88, 8.16, 34.24], [-6.55, 6.63, 32.03], [-4.91, 6.84, 30.89], [-5.84, 8.17, 29.84], [-8.87, 4.92, 40.87], [-8.18, 6.45, 38.66], [-7.24, 5.11, 37.54], [-8.87, 4.91, 36.4], [-8.19, 6.44, 34.24], [-8.85, 4.92, 32.06], [-7.23, 5.11, 30.87], [-8.18, 6.46, 29.79], [1.16, 3.19, 40.87], [1.84, 4.73, 38.66], [-9.55, 3.38, 37.54], [1.15, 3.18, 36.4], [1.83, 4.71, 34.24], [1.16, 3.2, 32.09], [-9.56, 3.4, 30.92], [1.81, 4.74, 29.8], [-1.16, 1.46, 40.87], [-0.47, 3.0, 38.66], [0.47, 1.65, 37.54], [-1.16, 1.46, 36.4], [-0.48, 2.98, 34.24], [-1.16, 1.44, 32.1], [0.47, 1.65, 31.02], [-0.45, 3.0, 29.82], [0.64, 8.95, 40.87], [-2.78, 1.27, 38.66], [2.27, 9.14, 37.54], [0.64, 8.94, 36.4], [-2.79, 1.25, 34.24], [0.66, 8.95, 32.13], [2.27, 9.15, 30.96], [-2.82, 1.29, 29.82], [0.9, 6.07, 40.87], [1.59, 7.61, 38.66], [2.53, 6.26, 37.54], [0.9, 6.06, 36.4], [1.58, 7.59, 34.24], [0.93, 6.07, 32.11], [2.52, 6.27, 30.91], [1.55, 7.65, 29.87], [-1.41, 4.34, 40.87], [-0.73, 5.88, 38.66], [0.21, 4.53, 37.54], [-1.42, 4.34, 36.4], [-0.74, 5.86, 34.24], [-1.42, 4.33, 32.11], [0.21, 4.54, 31.01], [-0.69, 5.89, 29.91], [-3.73, 2.62, 40.87], [-3.04, 4.15, 38.66], [-2.1, 2.8, 37.54], [-3.73, 2.61, 36.4], [-3.05, 4.13, 34.24], [-3.72, 2.62, 32.12], [-2.08, 2.78, 30.99], [-3.02, 4.14, 29.9], [-1.67, 7.22, 40.87], [-0.98, 8.76, 38.66], [-0.04, 7.41, 37.54], [-1.67, 7.22, 36.4], [-0.99, 8.74, 34.24], [-1.71, 7.23, 32.09], [-0.05, 7.43, 31.03], [-0.94, 8.79, 29.88]], "relaxed_positions_A": [[-5.16, 4.13, 7.13], [-7.21, 2.27, 7.43], [-5.16, 4.58, 9.83], [-7.21, 1.81, 10.13], [-5.14, 2.87, 12.89], [-7.2, 0.09, 13.23], [-5.14, 2.39, 15.62], [-7.2, 0.56, 15.95], [-5.14, 4.04, 18.64], [-7.2, 2.22, 18.97], [-5.14, 4.52, 21.36], [-7.2, 1.74, 21.7], [-5.25, 3.29, 24.46], [-7.13, 0.27, 24.72], [-9.0, 4.99, 27.89], [-8.75, 2.09, 27.31], [-5.16, 8.73, 7.13], [-7.21, 6.88, 7.43], [-5.16, 9.18, 9.83], [-7.21, 6.42, 10.13], [-5.14, 7.48, 12.89], [-7.2, 4.7, 13.23], [-5.14, 7.0, 15.62], [-7.2, 5.17, 15.95], [-5.14, 8.65, 18.64], [-7.2, 6.82, 18.97], [-5.14, 9.13, 21.36], [-7.2, 6.35, 21.7], [-5.1, 7.88, 24.07], [-7.37, 5.01, 24.55], [0.62, 1.44, 27.91], [2.79, 8.07, 27.51], [-1.04, 4.13, 7.13], [-3.1, 2.27, 7.43], [-1.05, 4.58, 9.83], [-3.1, 1.81, 10.13], [-1.03, 2.87, 12.89], [-3.08, 0.09, 13.23], [-1.03, 2.39, 15.62], [-3.08, 0.56, 15.95], [-1.03, 4.04, 18.64], [-3.08, 2.22, 18.97], [-1.03, 4.52, 21.36], [-3.08, 1.74, 21.7], [-1.11, 3.24, 24.16], [-3.1, 0.39, 24.61], [-3.62, 5.4, 27.94], [-6.07, 3.59, 27.45], [-1.04, 8.73, 7.13], [-3.1, 6.88, 7.43], [-1.05, 9.18, 9.83], [-3.1, 6.42, 10.13], [-1.03, 7.48, 12.89], [-3.08, 4.7, 13.23], [-1.03, 7.0, 15.62], [-3.08, 5.17, 15.95], [-1.03, 8.65, 18.64], [-3.08, 6.82, 18.97], [-1.03, 9.13, 21.36], [-3.08, 6.35, 21.7], [-0.95, 7.76, 24.46], [-3.14, 4.98, 24.57], [-4.14, 8.53, 27.92], [-6.57, 6.87, 27.36], [-9.27, 4.13, 7.13], [1.01, 2.27, 7.43], [-9.27, 4.58, 9.83], [-11.33, 1.81, 10.13], [-9.25, 2.87, 12.89], [-11.31, 0.09, 13.23], [-9.25, 2.39, 15.62], [-11.31, 0.56, 15.95], [-9.25, 4.04, 18.64], [-11.31, 2.22, 18.97], [-9.25, 4.52, 21.36], [-11.31, 1.74, 21.7], [-9.32, 3.19, 24.12], [-11.23, 0.34, 24.65], [0.08, 4.65, 27.94], [-1.99, 2.66, 27.33], [3.07, 8.73, 7.13], [1.01, 6.88, 7.43], [3.07, 9.18, 9.83], [1.01, 6.42, 10.13], [3.08, 7.48, 12.89], [1.03, 4.7, 13.23], [3.08, 7.0, 15.62], [1.03, 5.17, 15.95], [3.08, 8.65, 18.64], [1.03, 6.82, 18.97], [3.08, 9.13, 21.36], [1.03, 6.35, 21.7], [3.11, 7.88, 24.52], [1.01, 4.86, 24.64], [-4.55, 1.1, 27.93], [-0.35, 7.42, 27.48], [-6.05, 0.87, 40.86], [-5.36, 2.41, 38.65], [-4.42, 1.06, 37.52], [-6.05, 0.87, 36.38], [-5.37, 2.39, 34.23], [-6.07, 0.89, 32.1], [-4.4, 1.08, 31.03], [-5.33, 2.38, 29.89], [-4.25, 8.36, 40.86], [-7.68, 0.68, 38.65], [-2.62, 8.55, 37.52], [-4.25, 8.35, 36.38], [-7.69, 0.66, 34.23], [-4.25, 8.36, 32.06], [-2.61, 8.58, 30.94], [-7.7, 0.7, 29.84], [-4.0, 5.48, 40.86], [-3.31, 7.02, 38.65], [-2.37, 5.67, 37.52], [-4.0, 5.47, 36.38], [-3.32, 7.0, 34.23], [-4.0, 5.49, 32.07], [-2.35, 5.67, 30.95], [-3.27, 7.04, 29.77], [-6.31, 3.75, 40.86], [-5.62, 5.29, 38.65], [-4.68, 3.94, 37.52], [-6.31, 3.75, 36.38], [-5.63, 5.27, 34.23], [-6.32, 3.78, 32.04], [-4.66, 3.95, 30.94], [-5.55, 5.27, 29.74], [-8.62, 2.03, 40.86], [-7.93, 3.56, 38.65], [-6.99, 2.21, 37.52], [-8.62, 2.02, 36.38], [-7.94, 3.54, 34.23], [-8.61, 2.05, 32.05], [-6.99, 2.24, 30.92], [-7.94, 3.57, 29.73], [-10.93, 0.3, 40.86], [-10.25, 1.83, 38.65], [-9.31, 0.48, 37.52], [-10.93, 0.29, 36.38], [-10.26, 1.81, 34.23], [-10.92, 0.28, 32.08], [-9.3, 0.5, 30.94], [-10.29, 1.85, 29.87], [3.2, 7.79, 40.86], [-0.22, 0.1, 38.65], [-7.51, 7.97, 37.52], [3.2, 7.78, 36.38], [-0.23, 0.08, 34.23], [3.21, 7.78, 32.06], [-7.5, 7.99, 30.91], [-0.22, 0.15, 29.83], [-6.57, 6.63, 40.86], [-5.88, 8.17, 38.65], [-4.94, 6.82, 37.52], [-6.57, 6.63, 36.38], [-5.89, 8.15, 34.23], [-6.56, 6.61, 32.02], [-4.92, 6.83, 30.89], [-5.85, 8.18, 29.83], [-8.88, 4.91, 40.86], [-8.19, 6.44, 38.65], [-7.25, 5.09, 37.52], [-8.88, 4.9, 36.38], [-8.2, 6.42, 34.23], [-8.87, 4.91, 32.04], [-7.24, 5.1, 30.86], [-8.19, 6.46, 29.77], [1.14, 3.18, 40.86], [1.83, 4.71, 38.65], [-9.56, 3.36, 37.52], [1.14, 3.17, 36.38], [1.82, 4.69, 34.23], [1.16, 3.18, 32.08], [-9.57, 3.39, 30.91], [1.81, 4.73, 29.81], [-1.17, 1.45, 40.86], [-0.48, 2.98, 38.65], [0.46, 1.64, 37.52], [-1.17, 1.44, 36.38], [-0.49, 2.96, 34.23], [-1.17, 1.44, 32.08], [0.46, 1.65, 31.0], [-0.45, 3.01, 29.79], [0.63, 8.94, 40.86], [-2.79, 1.26, 38.65], [2.26, 9.12, 37.52], [0.63, 8.93, 36.38], [-2.8, 1.24, 34.23], [0.65, 8.94, 32.11], [2.26, 9.14, 30.93], [-2.82, 1.31, 29.8], [0.89, 6.06, 40.86], [1.57, 7.59, 38.65], [2.52, 6.24, 37.52], [0.89, 6.05, 36.38], [1.57, 7.57, 34.23], [0.91, 6.06, 32.1], [2.51, 6.27, 30.9], [1.53, 7.64, 29.85], [-1.43, 4.33, 40.86], [-0.74, 5.86, 38.65], [0.2, 4.52, 37.52], [-1.43, 4.32, 36.38], [-0.75, 5.84, 34.23], [-1.43, 4.32, 32.1], [0.2, 4.53, 31.01], [-0.69, 5.89, 29.89], [-3.74, 2.6, 40.86], [-3.05, 4.14, 38.65], [-2.11, 2.79, 37.52], [-3.74, 2.59, 36.38], [-3.06, 4.12, 34.23], [-3.73, 2.61, 32.11], [-2.09, 2.78, 30.97], [-3.02, 4.13, 29.87], [-1.68, 7.21, 40.86], [-1.0, 8.74, 38.65], [-0.05, 7.4, 37.52], [-1.68, 7.2, 36.38], [-1.0, 8.72, 34.23], [-1.71, 7.22, 32.08], [-0.05, 7.42, 31.01], [-0.95, 8.79, 29.87]], "largest_force_eV_per_A": 0.023}, "notes_on_the_results": {"warnings": ["The Fermi level has reached r²SCAN's own valence band, whose carriers hold it back, so the barriers are less sure. The edges are read just behind the relaxed atoms.", "The joined cell has rearranged, moving an atom of Se in SnSe by 4.9 Å, and another search could end elsewhere."]}, "run_times": ["structure search with the learned potential PET-MAD and D3 (224 atoms): 551 s on 16 vCPUs (AMD EPYC).", "r²SCAN+rVV10 potentials and edges of a bulk crystal in our DFT code (8 atoms): 18 s on 16 vCPUs (AMD EPYC).", "HSE06 band edges of a bulk crystal in our DFT code (8 atoms): 15 s on 16 vCPUs (AMD EPYC).", "r²SCAN+rVV10 relaxation of a slab in our DFT code, 3 runs (96 to 224 atoms): 80 to 800 s each on 16 vCPUs (AMD EPYC, Intel Xeon).", "r²SCAN+rVV10 single point of a slab in our DFT code (224 atoms): 406 s on 60 vCPUs (AMD EPYC).", "r²SCAN+rVV10 single point of a slab in our DFT code, 2 runs (96 to 128 atoms): 140 to 227 s each on 16 vCPUs (AMD EPYC, Intel Xeon)."]}